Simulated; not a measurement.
{"property": "wetting of a surface by a metal: the energies of its first pseudomorphic layers", "metal": "Re", "substrate": "Pd(111)", "series": ["Whole layers on Pd(111), by the metal", "Whole layers of Re, by the substrate"], "slab": "The slab was cut from the bulk crystal, and its lowest 2 atoms are held. Its cell has 8 atoms.", "method": "Plane-wave PAW DFT, with a dipole correction, a 17×17 k-mesh and 0.15 eV of Gaussian smearing, from which the energies are extrapolated to none. r²SCAN+rVV10 (cutoff 450 eV) chose the structures. PBEsol (420 eV), rev-vdW-DF2 (420 eV) and RPBE (420 eV) relaxed those again wherever they give a value, with no wider search. Each of these has its own lattice constant. In the DFT code each final energy had a search for lower electronic states with collinear spins, which doesn't try every magnetic order. There is no spin–orbit, zero-point or thermal term, and no vibrations were calculated. The free atom is in each method's lowest state, which needn't be the real atom's.", "search": "Each layer has one atom in the face's smallest cell. It was relaxed from each deep hollow of the best stack so far. Each method then relaxed the best again from a shifted start with no symmetry, while the other places may be saddles. The buried layer began as the first, with its atom and the substrate's top one swapped. The face's smallest cell allows nothing with a longer period, such as a slightly denser or looser layer, a dislocation, a ripple, or an alloy or antiferromagnetic order within a layer, any of which could lie lower. The clean face is unreconstructed too, which favours wetting where the real one reconstructs.", "definitions": "A layer's energy is the best stack's with it less the best without it, for each atom, over the unstrained bulk metal. If the first is negative, a whole layer is lower than large islands on this bare surface, so the metal wets it in equilibrium. If it's positive, this pseudomorphic layer alone doesn't wet.", "known_errors": "This method missed our own mark against measurements. In r²SCAN+rVV10 the first layer's sign gave the observed growth in 29 of 35 pairs, and wrongly said 'wets' in 1 and 'does not wet' in 5, while guessing that metals alone are wetted gets 29. Most of the latter misses are cobalt's. Real growth needn't be in equilibrium, and no nitride or carbide was among those pairs. On twelve of their own faces, metals' layers, which should be zero, were within 0.04 eV of it (about 1% of their cohesive energies). The smallest cell can hold a layer that isn't stable. Growing a stack layer by layer can miss a lower one. ", "doubts": ["Some of these results are doubtful; see the notes after them."], "layers'_energies_over_the_bulk_metal_eV": {"layer 1": {"r²SCAN+rVV10": 0.84, "PBEsol": 0.72, "rev-vdW-DF2": 0.77, "RPBE": 0.9}, "layer 2": {"r²SCAN+rVV10": -0.38, "PBEsol": -0.33, "rev-vdW-DF2": -0.36, "RPBE": -0.4}, "layer 3": {"r²SCAN+rVV10": 0.09, "PBEsol": 0.07, "rev-vdW-DF2": 0.09, "RPBE": 0.11}}, "agreement_on_the_sign": {"layer 1": "all 4 methods agree", "layer 2": "all 4 methods agree", "layer 3": "all 4 methods agree"}, "first_layer's_change_of_the_surface_energy_J_per_m2": {"r²SCAN+rVV10": 2.06, "PBEsol": 1.78, "rev-vdW-DF2": 1.85, "RPBE": 2.1}, "first_layer's_binding_against_free_atoms_eV": {"r²SCAN+rVV10": 7.12, "PBEsol": 8.07, "rev-vdW-DF2": 7.32, "RPBE": 6.14}, "first_layer_buried_under_the_substrate's_top_layer_over_lying_on_it_eV": {"r²SCAN+rVV10": -0.78, "PBEsol": -0.8, "rev-vdW-DF2": -0.8, "RPBE": -0.87}, "free_atom's_unpaired_electrons": {"r²SCAN+rVV10": 5.0, "PBEsol": 5.0, "rev-vdW-DF2": 5.0, "RPBE": 5.0}, "bulk_metal_cohesive_energy_eV": {"r²SCAN+rVV10": 7.96, "PBEsol": 8.79, "rev-vdW-DF2": 8.08, "RPBE": 7.04}, "in_r²SCAN+rVV10": {"surface_cell_ang": [[2.751, 0.0], [1.375, 2.382]], "bulk_metal": "hcp, with a = 2.752 Å and c = 4.453 Å", "principal_strains_of_the_layers_percent": {"against its own hcp (0001)": [0.0, 0.0]}, "clean_slab": {"work_function_eV": 5.26}, "with 1 layer": {"neighbours_beneath_from_the_first_layer_up": ["3 Pd at 2.66 Å, and straight above Pd at a depth of 6.68 Å"], "top_layer's_other_places_over_this_one_eV": {"3 Pd at 2.66 Å, and straight above Pd at a depth of 4.43 Å": 0.05}, "bader_charges_from_the_first_layer_up_e": [0.16], "Hirshfeld_moments_from_the_first_layer_up_muB": [-0.02], "top_layer's_d_band_centre_within_-10_to_8_eV_of_the_Fermi_level_eV": -0.91, "work_function_eV": 5.7, "atoms_ang": ["Pd 1.376 0.794 2.000", "Pd 2.751 1.588 4.246", "Pd 0.000 0.000 6.485", "Pd 1.375 0.794 8.733", "Pd 2.750 1.589 10.982", "Pd -0.001 0.000 13.236", "Pd 1.374 0.795 15.503", "Pd 2.750 1.589 17.784", "Re 4.125 2.383 19.916"]}, "with 2 layers": {"neighbours_beneath_from_the_first_layer_up": ["3 Pd at 2.73 Å, and straight above Pd at a depth of 6.77 Å", "3 Re at 2.60 Å, and straight above Pd at a depth of 4.28 Å"], "top_layer's_other_places_over_this_one_eV": {"3 Re at 2.62 Å, and straight above Pd at a depth of 6.62 Å": 0.12}, "bader_charges_from_the_first_layer_up_e": [0.24, -0.05], "Hirshfeld_moments_from_the_first_layer_up_muB": [0.01, 0.0], "top_layer's_d_band_centre_within_-10_to_8_eV_of_the_Fermi_level_eV": -0.47, "work_function_eV": 5.1, "atoms_ang": ["Pd 1.376 0.794 2.000", "Pd 2.751 1.588 4.246", "Pd 0.001 0.000 6.486", "Pd 1.377 0.794 8.735", "Pd 2.753 1.588 10.983", "Pd 0.002 0.000 13.235", "Pd 1.378 0.795 15.497", "Pd 2.753 1.589 17.784", "Re 4.128 2.383 20.005", "Re 6.879 3.971 22.063"]}, "with 3 layers": {"neighbours_beneath_from_the_first_layer_up": ["3 Pd at 2.68 Å, and straight above Pd at a depth of 6.71 Å", "3 Re at 2.74 Å, and straight above Pd at a depth of 4.39 Å", "3 Re at 2.66 Å, and straight above Pd at a depth of 8.81 Å"], "top_layer's_other_places_over_this_one_eV": {"3 Re at 2.65 Å, and straight above Re at a depth of 4.37 Å": 0.01}, "bader_charges_from_the_first_layer_up_e": [0.19, 0.06, -0.05], "Hirshfeld_moments_from_the_first_layer_up_muB": [0.0, 0.0, 0.0], "top_layer's_d_band_centre_within_-10_to_8_eV_of_the_Fermi_level_eV": -0.7, "work_function_eV": 5.29, "atoms_ang": ["Pd 1.376 0.794 2.000", "Pd 2.751 1.588 4.246", "Pd 0.001 0.001 6.486", "Pd 1.377 0.796 8.734", "Pd 2.753 1.591 10.982", "Pd 0.003 0.004 13.237", "Pd 1.379 0.799 15.503", "Pd 2.755 1.594 17.794", "Re 4.131 2.388 19.951", "Re 6.882 3.977 22.187", "Re 9.632 5.565 24.317"]}, "with the buried layer": {"top_atoms_ang": ["Pd 0.000 0.000 13.252", "Pd 1.375 0.794 15.547", "Re 2.751 1.588 17.682", "Pd 5.502 3.176 19.847"]}}, "notes_on_the_results": {"doubts": ["The clean slab is magnetic in r²SCAN+rVV10 and RPBE, which may be an artefact, and the energies there include whatever of that magnetism the metal quenches."]}, "run_times": ["r²SCAN+rVV10 relaxation of a bulk metal in the DFT code, 2 runs (1 to 2 atoms): 9 to 15 s each on 8 vCPUs (AMD EPYC).", "r²SCAN+rVV10 relaxation of a clean slab (8 atoms): 162 s on 16 vCPUs (AMD EPYC).", "r²SCAN+rVV10 relaxation of whole layers, with the search for lower states, in the DFT code, 8 runs (9 to 11 atoms): 511 to 839 s each on 8 vCPUs (AMD EPYC).", "r²SCAN+rVV10 relaxation of whole layers from a shifted start, with no symmetry, in the DFT code, 4 runs (9 to 11 atoms): 119 to 281 s each on 8 vCPUs (AMD EPYC, Intel Xeon).", "PBEsol relaxation of a bulk metal in the DFT code, 2 runs (1 to 2 atoms): 7 to 9 s each on 8 vCPUs (AMD EPYC).", "PBEsol relaxation of a clean slab (8 atoms): 14 s on 16 vCPUs (AMD EPYC).", "PBEsol relaxation of whole layers, with the search for lower states, in the DFT code, 4 runs (9 to 11 atoms): 237 to 304 s each on 8 vCPUs (AMD EPYC).", "PBEsol relaxation of whole layers from a shifted start, with no symmetry, in the DFT code, 4 runs (9 to 11 atoms): 41 to 102 s each on 8 vCPUs (AMD EPYC).", "rev-vdW-DF2 relaxation of a bulk metal in the DFT code, 2 runs (1 to 2 atoms): 9 to 11 s each on 8 vCPUs (AMD EPYC).", "rev-vdW-DF2 relaxation of a clean slab (8 atoms): 10 s on 16 vCPUs (AMD EPYC).", "rev-vdW-DF2 relaxation of whole layers, with the search for lower states, in the DFT code, 4 runs (9 to 11 atoms): 275 to 636 s each on 8 vCPUs (AMD EPYC).", "rev-vdW-DF2 relaxation of whole layers from a shifted start, with no symmetry, in the DFT code, 4 runs (9 to 11 atoms): 215 to 343 s each on 8 vCPUs (AMD EPYC, Intel Xeon).", "RPBE relaxation of a bulk metal in the DFT code, 2 runs (1 to 2 atoms): 8 to 12 s each on 8 vCPUs (AMD EPYC).", "RPBE relaxation of a clean slab (8 atoms): 8 s on 16 vCPUs (AMD EPYC).", "RPBE relaxation of whole layers, with the search for lower states, in the DFT code, 4 runs (9 to 11 atoms): 257 to 389 s each on 8 vCPUs (AMD EPYC).", "RPBE relaxation of whole layers from a shifted start, with no symmetry, in the DFT code, 4 runs (9 to 11 atoms): 78 to 196 s each on 8 vCPUs (AMD EPYC).", "r²SCAN+rVV10 single point of a clean slab, with the search for lower states, in the DFT code (8 atoms): 124 s on 16 vCPUs (AMD EPYC).", "r²SCAN+rVV10 states of a free atom in the DFT code (1 atoms): 34 s on 8 vCPUs (AMD EPYC).", "PBEsol single point of a clean slab, with the search for lower states, in the DFT code (8 atoms): 56 s on 16 vCPUs (AMD EPYC).", "PBEsol states of a free atom in the DFT code (1 atoms): 11 s on 8 vCPUs (AMD EPYC).", "rev-vdW-DF2 single point of a clean slab, with the search for lower states, in the DFT code (8 atoms): 54 s on 16 vCPUs (AMD EPYC).", "rev-vdW-DF2 states of a free atom in the DFT code (1 atoms): 17 s on 8 vCPUs (AMD EPYC).", "RPBE single point of a clean slab, with the search for lower states, in the DFT code (8 atoms): 65 s on 16 vCPUs (AMD EPYC).", "RPBE states of a free atom in the DFT code (1 atoms): 10 s on 8 vCPUs (AMD EPYC)."]}